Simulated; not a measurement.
{"material": "P4/mmm TiAl(001) on Ia-3 Lu₂O₃(100)", "family": "metals on semiconductors and insulators", "design": {"substrate": "Lu2O3", "film": "TiAl", "fit": 1}, "method": "One abrupt interface between two stoichiometric slabs in vacuum, at 0 K, with the film strained to the substrate. Indices are on the axes of each space group's standard setting. Each crystal was relaxed beforehand in r²SCAN+rVV10 in VASP. The learned potential PET-MAD ranked its faces and endings, and with D3 chose the arrangement, and but for magnetic metals and some other magnets set the film's thinning and inner displacements and each slab's far face, which DFT holds as they are. r²SCAN+rVV10 in our DFT code (PAW, 480 eV, dipole correction) relaxed up to 6 Å on each side of the interface, and the same atoms of each slab alone, for up to three pairs of endings. The values are those of the pair with the highest work of separation less the cost of its two cuts, which is the potential's less what the bare slabs gain in DFT. Band edges are those of the unstrained bulk crystals in HSE06, plus any spin–orbit shift from r²SCAN in VASP, lined up by the atoms' potentials in each slab's middle, and followed to the interface along any field there.", "check_against_measurements": {"summary": "The barriers were compared with published measurements on 249 pairs, whatever face was measured and with a pair's two barriers related by its measured gap, and were 0.45 eV off for electrons and 0.53 for holes (root mean square), with the largest misses on wide gaps. Their differences between two substrates under one metal beat predicting none, though for electrons only narrowly without the gaps of over 5 eV, but those between two metals on one substrate didn't: they were 0.44 eV off against 0.38, though 70% of those measured at 0.2 eV or more had the right sign. The works were compared with those of 62 pairs, mostly from liquid drops on ceramics or glass and then raised by 28% (the median by which the solid metals' calculated surface energies exceed their liquids' measured surface tensions), and were 0.76 J/m² too high on average, most of all on nitrides, SiC and diamond, and their differences were worse than predicting none (1.04 against 0.54 J/m²). The dipole is unchecked. Where two metals' barriers were calculated to differ by 0.65 eV or more, the measured difference was typically a third of that, so a ranking of metals is the calculation's, and may not hold in real contacts. The 25 electron barriers that were calculated at 0.6 eV or less, with 1.5 eV or more for holes, were 0.5 eV too low on average. About a fifth of the library was added after this comparison: most of its magnets, ordered alloys and semimetals, every crystal of over 24 atoms, and those with Pr, Nd or a noble gas. Eleven electron barriers with those metals, seven of them Cr's, were then 0.77 eV off, or 0.43 without Cr on BN, which was 2.2 eV too low. Three more were stopped unfinished.", "properties": {"electron barrier": {"bar": "missed, with an error in a change of substrate of 0.63 eV, against a bar of 0.40 and 1.31 for predicting no change", "least_change_taken_as_resolved": "0.65 eV"}, "hole barrier": {"bar": "missed, with an error in a change of substrate of 0.80 eV, against a bar of 0.40 and 1.71 for predicting no change", "least_change_taken_as_resolved": "0.8 eV"}}, "failed": {"a barrier's change between two metals on one substrate": "an error of 0.44 eV, against a bar of 0.40 and 0.38 for predicting no change", "work of separation": "an error in a change of 1.04 J/m², against a bar of 0.45 and 0.54 for predicting no change"}}, "warnings": ["The 4f electrons of Lu are held in the core, as for a trivalent atom, by pslibrary's PAW files with an added f projector that was set by agreement with VASP.", "Only those faces of Lu₂O₃ that have small cells were tried, so it may have one of lower energy.", "Nothing tests how far the two crystals would react in time, or whether this interface could be grown. Other faces, endings or oxygen contents can give very different values."], "caution": "Some of these results are doubtful; see the notes after them.", "substrate": {"formula": "Lu2O3", "space_group": "Ia-3", "face": "(100)", "cells_in_the_ending": 1, "outer_planes_before_relaxing": "O₂, Lu₂ at 1.2 Å, Lu₂ at 1.6 Å, O₆ at 2.4 Å (the cut goes through a plane of O₈, and leaves it partly filled, with O₂)", "on_the_relaxed_bare_face": "each element's outermost atom lies at a depth of 0.0 Å for O and 1.1 Å for Lu", "hse06_gap_eV": 5.72, "r2scan_rvv10_gap_without_spin_orbit_coupling_eV": 4.64, "spin_orbit_coupling_included": true, "bare_ionisation_energy_eV": 7.8, "bare_electron_affinity_eV": 2.09}, "film": {"formula": "TiAl", "space_group": "P4/mmm", "face": "(001)", "cells_in_the_ending": 1, "outer_planes_before_relaxing": "Ti, Al at 2.0 Å", "on_the_relaxed_bare_face": "each element's outermost atom lies at a depth of 0.0 Å for Ti and 1.9 Å for Al", "note": "The lattice lengths are the unstrained crystal's, and the bare levels the strained film's.", "bare_work_function_eV": 4.65}, "fit": "13 cells of TiAl(001) on 1 of Lu₂O₃(100), with [2-30] along [001], in 104.8 Å² and 238 atoms; the film is strained by +1.2% and +1.2% in the plane and −1.3% along its normal", "values": {"electron_barrier_eV": 2.15, "hole_barrier_eV": 3.56, "work_of_separation_J_per_m2": 1.99, "shortest_distance_across_A": 1.96, "interface_dipole_eV": 0.41}, "standard_errors": {"work_of_separation_J_per_m2": 0.01, "electron_barrier_eV": 0.35, "hole_barrier_eV": 0.35, "interface_dipole_eV": 1.3, "shortest_distance_across_A": 0.05}, "definitions": {"electron_barrier_eV": "The substrate's conduction edge less the Fermi level.", "hole_barrier_eV": "The Fermi level less the substrate's valence edge.", "work_of_separation_J_per_m2": "The energy to part the interface into two relaxed slabs, with the film still strained.", "shortest_distance_across_A": "The shortest distance between an atom of the substrate and one of the film.", "interface_dipole_eV": "How far joining raises the film's levels against the substrate's, from where a common vacuum level puts them.", "standard_errors": "Rough allowances for tied endings, a field in a slab, charge in r²SCAN's bands or a semimetal's gap on the k-mesh. They aren't statistical, and leave out the method's own error."}, "search": ["the learned potential PET-MAD, with D3's dispersion, relaxed 64 placings of 4 pairs of endings, and has a work of separation of 1.83 J/m² for this one", "Lu₂O₃ ends, before relaxing and in one cell of its face, in O₂, Lu₂ at 1.2 Å, Lu₂ at 1.6 Å, O₆ at 2.4 Å (the cut goes through a plane of O₈, and leaves it partly filled, with O₂)", "TiAl ends, before relaxing and in one cell of its face, in Ti, Al at 2.0 Å"], "other_endings": ["in the same DFT with Lu₂O₃ ending in O, Lu₂ at 1.2 Å, Lu₂ at 1.6 Å, O₇ at 2.4 Å (the cut goes through a plane of O₈, and leaves it partly filled, with O), which ranks 0.09 J/m² behind: electron barrier 1.46 eV, hole barrier 4.25 eV, dipole +3.01 eV and work of separation 1.97 J/m², with a bare ionisation energy of 5.89 eV for Lu₂O₃ and Ti–O nearest across (its joined cell's furthest atom, of Ti, moved 1.15 Å; less sure, for a field in a slab and states deep in a bare slab's gap)", "in the same DFT with TiAl ending in Al, Ti at 2.0 Å, which ranks 0.51 J/m² behind: electron barrier 1.70 eV, hole barrier 4.01 eV, dipole +0.35 eV and work of separation 1.51 J/m², with a bare work function of 4.13 eV for TiAl and Al–O nearest across (its joined cell's furthest atom, of O, moved 0.27 Å; less sure, for states deep in a bare slab's gap)", "another pair of endings ties with the first, in this ranking or in the potential's alone, so its values could have come first"], "bonding": "shortest distance across 1.96 Å (Ti–O, the film's atom first); contacts within 1.17 times their covalent radii and 0.7 Å of both atoms' shortest: Ti–O 3.8 per nm² at 1.96 Å, Ti–Lu 4.8 per nm² at 3.30–3.49 Å", "structure": {"cell_A": [[10.239, 0.0, 0.0], [0.0, 10.239, 0.0], [0.0, 0.0, 48.0]], "symbols": "O O Lu Lu Lu Lu O O O O O O O O O O Lu Lu Lu Lu Lu Lu Lu Lu O O O O O O O O O O O O Lu Lu Lu Lu Lu Lu Lu Lu O O O O O O O O O O O O Lu Lu Lu Lu Lu Lu Lu Lu O O O O O O O O O O O O Lu Lu Lu Lu Lu Lu Lu Lu O O O O O O O O O O O O Lu Lu Lu Lu Lu Lu Lu Lu O O O O O O O O O O O O Lu Lu Lu Lu Lu Lu Lu Lu O O O O O O O O O O O O Lu Lu Lu Lu Lu Lu Lu Lu O O O O O O O O O O Lu Lu Lu Lu O O Al Ti Al Ti Al Ti Al Ti Al Ti Al Ti Al Ti Al Ti Al Ti Al Ti Al Ti Al Ti Al Ti Al Ti Al Ti Al Ti Al Ti Al Ti Al Ti Al Ti Al Ti Al Ti Al Ti Al Ti Al Ti Al Ti Al Ti Al Ti Al Ti Al Ti Al Ti Al Ti Al Ti Al Ti Al Ti Al Ti Al Ti Al Ti Al Ti", "substrate_atoms": 160, "positions_from_the_learned_potential_A": [[8.83, 6.4, 6.91], [6.52, 3.85, 6.92], [5.66, 2.55, 8.15], [9.7, 7.69, 8.15], [2.56, 0.0, 8.54], [7.68, 5.13, 8.06], [1.32, 8.5, 8.94], [9.05, 3.71, 9.21], [6.3, 6.54, 9.21], [3.8, 1.75, 8.94], [8.67, 9.15, 9.22], [6.69, 1.09, 9.23], [6.23, 3.75, 9.76], [1.27, 1.06, 9.72], [9.13, 6.49, 9.75], [3.85, 9.19, 9.72], [7.54, 7.77, 10.45], [7.82, 2.48, 10.45], [2.59, 2.45, 10.64], [2.53, 7.8, 10.64], [5.23, 0.36, 10.56], [9.99, 4.84, 10.68], [10.13, 9.89, 10.56], [5.37, 5.4, 10.68], [9.19, 1.2, 11.64], [3.98, 3.89, 11.6], [6.17, 9.04, 11.64], [1.14, 6.35, 11.59], [3.57, 1.12, 11.92], [1.54, 9.12, 11.92], [6.74, 6.27, 12.0], [8.62, 3.98, 12.01], [3.92, 6.67, 11.89], [6.39, 1.57, 12.07], [8.97, 8.68, 12.07], [1.2, 3.57, 11.89], [2.56, 5.12, 12.78], [7.68, 0.0, 12.85], [9.9, 2.55, 13.17], [0.3, 7.68, 13.16], [5.46, 7.69, 13.17], [4.81, 2.56, 13.16], [7.68, 5.12, 13.56], [2.56, 0.0, 13.52], [6.35, 3.56, 14.3], [3.89, 8.68, 14.3], [1.23, 1.56, 14.3], [9.01, 6.68, 14.3], [6.68, 9.13, 14.42], [8.68, 1.11, 14.42], [3.56, 4.01, 14.42], [1.56, 6.23, 14.42], [1.11, 9.01, 14.76], [6.23, 6.35, 14.76], [4.01, 1.23, 14.76], [9.13, 3.89, 14.76], [2.56, 2.56, 15.75], [2.56, 7.68, 15.75], [7.68, 7.68, 15.75], [7.68, 2.56, 15.75], [0.0, 5.46, 15.75], [5.12, 9.9, 15.75], [5.12, 4.78, 15.75], [0.0, 0.34, 15.75], [4.01, 6.35, 16.75], [9.13, 9.01, 16.75], [1.11, 3.89, 16.75], [6.23, 1.23, 16.75], [8.68, 6.23, 17.08], [6.68, 4.01, 17.08], [1.56, 1.11, 17.08], [3.56, 9.13, 17.08], [9.01, 1.56, 17.2], [1.23, 6.68, 17.2], [3.89, 3.56, 17.2], [6.35, 8.68, 17.2], [7.68, 0.0, 17.98], [2.56, 5.12, 17.98], [4.78, 7.68, 18.31], [5.46, 2.56, 18.31], [0.34, 2.56, 18.31], [9.9, 7.68, 18.31], [2.56, 0.0, 18.65], [7.68, 5.12, 18.65], [1.23, 8.68, 19.42], [9.01, 3.56, 19.42], [6.35, 6.68, 19.42], [3.89, 1.56, 19.42], [1.56, 4.01, 19.54], [3.56, 6.23, 19.54], [8.68, 9.13, 19.54], [6.68, 1.11, 19.54], [6.23, 3.89, 19.88], [1.11, 1.23, 19.88], [9.13, 6.35, 19.88], [4.01, 9.01, 19.88], [7.68, 7.68, 20.87], [7.68, 2.56, 20.87], [2.56, 2.56, 20.87], [2.56, 7.68, 20.87], [5.12, 0.34, 20.87], [0.0, 4.78, 20.87], [0.0, 9.9, 20.87], [5.12, 5.46, 20.87], [9.13, 1.23, 21.87], [4.01, 3.89, 21.87], [6.23, 9.01, 21.87], [1.11, 6.35, 21.87], [3.56, 1.11, 22.2], [1.56, 9.13, 22.2], [6.68, 6.23, 22.2], [8.68, 4.01, 22.2], [3.89, 6.68, 22.32], [6.35, 1.56, 22.32], [9.01, 8.68, 22.32], [1.23, 3.56, 22.32], [2.56, 5.12, 23.06], [7.68, 10.24, 23.09], [9.94, 2.54, 23.45], [0.33, 7.68, 23.44], [5.42, 7.7, 23.45], [4.78, 2.56, 23.44], [7.68, 5.12, 23.83], [2.56, 10.24, 23.77], [6.33, 3.58, 24.74], [3.86, 8.67, 24.59], [1.26, 1.56, 24.59], [9.03, 6.66, 24.74], [6.66, 9.16, 24.69], [8.7, 1.08, 24.69], [3.51, 4.0, 24.64], [1.61, 6.24, 24.65], [1.06, 9.01, 24.99], [6.23, 6.37, 25.04], [4.06, 1.22, 24.99], [9.13, 3.87, 25.04], [2.66, 2.45, 26.13], [2.46, 7.78, 26.13], [7.64, 7.84, 25.97], [7.72, 2.4, 25.97], [0.2, 5.4, 25.94], [5.07, 9.94, 26.09], [4.92, 4.83, 25.93], [0.05, 0.3, 26.08], [3.99, 6.4, 27.08], [8.96, 9.13, 27.0], [1.13, 3.83, 27.08], [6.41, 1.09, 27.01], [1.54, 1.1, 27.41], [3.58, 9.13, 27.41], [9.03, 1.66, 27.52], [1.19, 6.57, 27.39], [3.93, 3.66, 27.39], [6.33, 8.57, 27.53], [7.68, 10.23, 28.27], [2.56, 5.11, 28.2], [4.66, 7.82, 28.54], [0.47, 2.41, 28.54], [1.73, 3.89, 29.86], [3.41, 6.32, 29.85], [5.73, 9.83, 41.09], [6.12, 7.86, 39.21], [5.73, 9.83, 37.2], [6.13, 7.85, 35.23], [5.7, 9.87, 33.33], [6.24, 8.0, 31.44], [9.67, 0.38, 41.09], [10.06, 8.65, 39.21], [9.67, 0.38, 37.2], [10.09, 8.62, 35.24], [9.7, 0.34, 33.33], [9.97, 8.69, 31.3], [7.3, 1.95, 41.09], [7.7, 10.22, 39.21], [7.3, 1.95, 37.2], [7.7, 10.23, 35.24], [7.24, 2.0, 33.31], [7.7, 10.23, 31.55], [3.37, 1.17, 41.09], [3.76, 9.44, 39.21], [3.37, 1.17, 37.2], [3.75, 9.43, 35.22], [3.37, 1.21, 33.24], [3.82, 9.51, 31.43], [1.0, 2.74, 41.09], [1.4, 0.77, 39.21], [1.0, 2.74, 37.2], [1.41, 0.78, 35.22], [1.0, 2.74, 33.24], [1.34, 0.7, 31.43], [8.88, 4.32, 41.09], [9.27, 2.35, 39.21], [8.88, 4.32, 37.2], [9.27, 2.36, 35.23], [8.87, 4.32, 33.24], [9.15, 2.21, 31.44], [6.52, 5.89, 41.09], [6.91, 3.92, 39.21], [6.52, 5.89, 37.2], [6.89, 3.94, 35.23], [6.52, 5.89, 33.24], [6.93, 3.91, 31.33], [4.94, 3.53, 41.09], [5.34, 1.56, 39.21], [4.94, 3.53, 37.2], [5.31, 1.59, 35.24], [4.9, 3.55, 33.17], [5.42, 1.52, 31.3], [2.58, 5.11, 41.09], [2.97, 3.13, 39.21], [2.58, 5.1, 37.2], [2.97, 3.16, 35.22], [2.57, 5.11, 33.16], [2.87, 3.07, 31.22], [0.21, 6.68, 41.09], [0.61, 4.71, 39.21], [0.22, 6.68, 37.2], [0.62, 4.71, 35.22], [0.25, 6.66, 33.17], [0.55, 4.57, 31.25], [8.09, 8.26, 41.09], [8.49, 6.29, 39.21], [8.09, 8.25, 37.2], [8.5, 6.27, 35.23], [8.15, 8.21, 33.31], [8.46, 6.3, 31.33], [4.15, 7.47, 41.09], [4.55, 5.5, 39.21], [4.15, 7.47, 37.2], [4.54, 5.5, 35.22], [4.16, 7.47, 33.24], [4.6, 5.64, 31.25], [1.79, 9.04, 41.09], [2.18, 7.07, 39.21], [1.79, 9.04, 37.2], [2.19, 7.05, 35.22], [1.78, 9.0, 33.24], [2.28, 7.14, 31.22]], "relaxed_positions_A": [[8.83, 6.4, 6.91], [6.52, 3.85, 6.92], [5.66, 2.55, 8.15], [9.7, 7.69, 8.15], [2.56, 0.0, 8.54], [7.68, 5.13, 8.06], [1.32, 8.5, 8.94], [9.05, 3.71, 9.21], [6.3, 6.54, 9.21], [3.8, 1.75, 8.94], [8.67, 9.15, 9.22], [6.69, 1.09, 9.23], [6.23, 3.75, 9.76], [1.27, 1.06, 9.72], [9.13, 6.49, 9.75], [3.85, 9.19, 9.72], [7.54, 7.77, 10.45], [7.82, 2.48, 10.45], [2.59, 2.45, 10.64], [2.53, 7.8, 10.64], [5.23, 0.36, 10.56], [9.99, 4.84, 10.68], [10.13, 9.89, 10.56], [5.37, 5.4, 10.68], [9.19, 1.2, 11.64], [3.98, 3.89, 11.6], [6.17, 9.04, 11.64], [1.14, 6.35, 11.59], [3.57, 1.12, 11.92], [1.54, 9.12, 11.92], [6.74, 6.27, 12.0], [8.62, 3.98, 12.01], [3.92, 6.67, 11.89], [6.39, 1.57, 12.07], [8.97, 8.68, 12.07], [1.2, 3.57, 11.89], [2.56, 5.12, 12.78], [7.68, 0.0, 12.85], [9.9, 2.55, 13.17], [0.3, 7.68, 13.16], [5.46, 7.69, 13.17], [4.81, 2.56, 13.16], [7.68, 5.12, 13.56], [2.56, 0.0, 13.52], [6.35, 3.56, 14.3], [3.89, 8.68, 14.3], [1.23, 1.56, 14.3], [9.01, 6.68, 14.3], [6.68, 9.13, 14.42], [8.68, 1.11, 14.42], [3.56, 4.01, 14.42], [1.56, 6.23, 14.42], [1.11, 9.01, 14.76], [6.23, 6.35, 14.76], [4.01, 1.23, 14.76], [9.13, 3.89, 14.76], [2.56, 2.56, 15.75], [2.56, 7.68, 15.75], [7.68, 7.68, 15.75], [7.68, 2.56, 15.75], [0.0, 5.46, 15.75], [5.12, 9.9, 15.75], [5.12, 4.78, 15.75], [0.0, 0.34, 15.75], [4.01, 6.35, 16.75], [9.13, 9.01, 16.75], [1.11, 3.89, 16.75], [6.23, 1.23, 16.75], [8.68, 6.23, 17.08], [6.68, 4.01, 17.08], [1.56, 1.11, 17.08], [3.56, 9.13, 17.08], [9.01, 1.56, 17.2], [1.23, 6.68, 17.2], [3.89, 3.56, 17.2], [6.35, 8.68, 17.2], [7.68, 0.0, 17.98], [2.56, 5.12, 17.98], [4.78, 7.68, 18.31], [5.46, 2.56, 18.31], [0.34, 2.56, 18.31], [9.9, 7.68, 18.31], [2.56, 0.0, 18.65], [7.68, 5.12, 18.65], [1.23, 8.68, 19.42], [9.01, 3.56, 19.42], [6.35, 6.68, 19.42], [3.89, 1.56, 19.42], [1.56, 4.01, 19.54], [3.56, 6.23, 19.54], [8.68, 9.13, 19.54], [6.68, 1.11, 19.54], [6.23, 3.89, 19.88], [1.11, 1.23, 19.88], [9.13, 6.35, 19.88], [4.01, 9.01, 19.88], [7.68, 7.68, 20.87], [7.68, 2.56, 20.87], [2.56, 2.56, 20.87], [2.56, 7.68, 20.87], [5.12, 0.34, 20.87], [0.0, 4.78, 20.87], [0.0, 9.9, 20.87], [5.12, 5.46, 20.87], [9.13, 1.23, 21.87], [4.01, 3.89, 21.87], [6.23, 9.01, 21.87], [1.11, 6.35, 21.87], [3.56, 1.11, 22.2], [1.56, 9.13, 22.2], [6.68, 6.23, 22.2], [8.68, 4.01, 22.2], [3.89, 6.68, 22.32], [6.35, 1.56, 22.32], [9.01, 8.68, 22.32], [1.23, 3.56, 22.32], [2.56, 5.12, 23.05], [7.68, 10.24, 23.08], [9.92, 2.56, 23.44], [0.34, 7.69, 23.44], [5.44, 7.68, 23.44], [4.78, 2.55, 23.44], [7.68, 5.12, 23.83], [2.56, 10.24, 23.77], [6.33, 3.58, 24.7], [3.87, 8.68, 24.54], [1.25, 1.56, 24.54], [9.03, 6.66, 24.7], [6.67, 9.13, 24.64], [8.69, 1.11, 24.64], [3.53, 4.0, 24.61], [1.59, 6.23, 24.61], [1.09, 9.02, 24.96], [6.24, 6.35, 25.0], [4.04, 1.22, 24.96], [9.12, 3.88, 25.0], [2.64, 2.48, 26.07], [2.49, 7.76, 26.07], [7.63, 7.83, 25.95], [7.73, 2.41, 25.95], [0.18, 5.43, 25.92], [5.08, 9.92, 26.04], [4.94, 4.81, 25.92], [0.04, 0.32, 26.04], [3.98, 6.39, 26.98], [8.94, 9.16, 26.89], [1.14, 3.84, 26.98], [6.42, 1.08, 26.89], [1.53, 1.15, 27.31], [3.6, 9.09, 27.31], [9.04, 1.65, 27.45], [1.22, 6.58, 27.32], [3.91, 3.66, 27.32], [6.32, 8.59, 27.45], [7.68, 10.24, 28.16], [2.56, 5.12, 28.11], [4.66, 7.8, 28.46], [0.46, 2.43, 28.46], [1.73, 3.9, 29.75], [3.41, 6.32, 29.75], [5.72, 9.84, 41.06], [6.12, 7.87, 39.18], [5.73, 9.84, 37.18], [6.12, 7.85, 35.17], [5.7, 9.88, 33.26], [6.18, 7.98, 31.39], [9.66, 0.38, 41.06], [10.06, 8.65, 39.18], [9.66, 0.38, 37.18], [10.08, 8.62, 35.19], [9.69, 0.34, 33.26], [9.96, 8.7, 31.22], [7.3, 1.96, 41.06], [7.69, 10.23, 39.18], [7.3, 1.96, 37.18], [7.69, 10.23, 35.19], [7.26, 2.01, 33.23], [7.69, 10.23, 31.48], [3.36, 1.17, 41.06], [3.76, 9.44, 39.18], [3.36, 1.17, 37.18], [3.74, 9.43, 35.17], [3.38, 1.22, 33.17], [3.81, 9.5, 31.37], [1.0, 2.75, 41.06], [1.39, 0.78, 39.18], [1.0, 2.75, 37.18], [1.41, 0.78, 35.17], [1.01, 2.76, 33.18], [1.34, 0.72, 31.36], [8.88, 4.32, 41.06], [9.27, 2.35, 39.18], [8.88, 4.32, 37.18], [9.27, 2.37, 35.17], [8.87, 4.34, 33.16], [9.21, 2.24, 31.39], [6.51, 5.9, 41.06], [6.91, 3.93, 39.18], [6.51, 5.9, 37.18], [6.89, 3.95, 35.18], [6.52, 5.88, 33.16], [6.97, 3.92, 31.19], [4.94, 3.54, 41.06], [5.33, 1.56, 39.18], [4.94, 3.53, 37.18], [5.31, 1.6, 35.19], [4.93, 3.54, 33.11], [5.43, 1.52, 31.22], [2.57, 5.11, 41.06], [2.97, 3.14, 39.18], [2.57, 5.11, 37.18], [2.97, 3.17, 35.18], [2.58, 5.11, 33.1], [2.87, 3.08, 31.12], [0.21, 6.69, 41.06], [0.61, 4.72, 39.18], [0.21, 6.68, 37.18], [0.62, 4.72, 35.17], [0.22, 6.68, 33.11], [0.58, 4.61, 31.16], [8.09, 8.26, 41.06], [8.48, 6.29, 39.18], [8.09, 8.26, 37.18], [8.5, 6.27, 35.18], [8.13, 8.21, 33.23], [8.42, 6.3, 31.2], [4.15, 7.47, 41.06], [4.54, 5.5, 39.18], [4.15, 7.47, 37.18], [4.53, 5.5, 35.17], [4.14, 7.46, 33.18], [4.57, 5.61, 31.16], [1.79, 9.05, 41.06], [2.18, 7.08, 39.18], [1.79, 9.05, 37.18], [2.18, 7.05, 35.18], [1.77, 9.0, 33.17], [2.28, 7.14, 31.12]], "largest_force_eV_per_A": 0.078}, "notes_on_the_results": {"known_limit": "Against measurements of liquid metals on crystals with a gap, this method's works of separation did worse than predicting no change. They are those of ideal, clean faces, and can be many times the measured ones, above all on diamond, SiC and nitrides. Where our DFT code holds a lanthanide's 4f shell in the core, it uses pslibrary's PAW files with an added f projector. That projector was set by agreement with VASP, so a repeat in VASP isn't wholly independent. ", "warnings": ["Alone, the slab of Lu₂O₃ has states deep in its gap, as a face that isn't fully reconstructed does. Its bare levels, the dipole and the work may therefore be far from a real surface's, and so may the line-up where the crystals hardly bond."]}, "run_times": ["structure search with the learned potential PET-MAD and D3 (238 atoms): 659 s on 16 vCPUs (AMD EPYC).", "r²SCAN+rVV10 potentials and edges of a bulk crystal in our DFT code (40 atoms): 13 s on 16 vCPUs (AMD EPYC).", "HSE06 band edges of a bulk crystal in our DFT code (40 atoms): 102 s on 60 vCPUs (AMD EPYC).", "r²SCAN+rVV10 relaxation of a slab in our DFT code, 9 runs (160 to 238 atoms): 1,246 to 9,874 s each on 16 vCPUs (Intel Xeon).", "r²SCAN+rVV10 single point of a slab in our DFT code, 3 runs (238 atoms): 3,164 to 4,667 s each on 60 vCPUs (Intel Xeon).", "r²SCAN+rVV10 single point of a slab in our DFT code, 2 runs (160 atoms): 2,262 to 2,547 s each on 16 vCPUs (Intel Xeon).", "r²SCAN+rVV10 relaxation of a slab in our DFT code, 2 runs (78 atoms): 72 to 115 s each on 16 vCPUs (Intel Xeon).", "r²SCAN+rVV10 single point of a slab in our DFT code, 2 runs (78 atoms): 130 to 148 s each on 16 vCPUs (Intel Xeon)."]}